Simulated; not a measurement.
{"property": "ideal shear strength", "host": "WS2", "host_structure": "2H", "load": "shear on (0 0 0 1) along [2 -1 -1 0]", "series": ["Ideal strengths of 2H-WS2", "The ideal strength of 2H crystals in shear on (0 0 0 1) along [2 -1 -1 0]"], "definition": "The crystal's (0 0 0 1) planes, whose normal is z, are sheared evenly towards [2 -1 -1 0], which is x, with its atoms and the other five stresses relaxed. The ideal strength is the first peak of the true stress against the engineering strain, along a path that keeps the cell's periodicity and the symmetry that the load leaves. It is an upper bound for a crystal with no defects, and real ones usually fail far below it.", "method": "r²SCAN+rVV10, rev-vdW-DF2 and optB88-vdW each relaxed the crystal and followed its own path, in VASP 6.6.1 (a patched build), in a cell of 6 atoms with 1,024 k-points and Gaussian smearing of 0.1 eV. All values are from plane waves to 600 eV and the PAW datasets W_sv_GW and S_h. Stresses were corrected for the basis's Pulay stress. An optimiser of ours relaxed whatever the load's symmetry leaves free, until what was left should change the stress by about 1% or 0.02 GPa, though a point, even the peak, can be some 6% high where the crystal is about to give way. The highest point was then nudged, within that symmetry, and relaxed again more tightly. A fall of under 2% or 0.03 GPa isn't counted as a peak. The peak is the highest calculated point, so its strain can be off by half a step, and its stress can be about 2% low. The runs had no spin. r²SCAN+rVV10's path was tested near its highest stress, and further back if it was unstable there. The test took the phonons by finite displacements (Phonopy), at the 4 wavevectors of a supercell of 24 atoms with 64 k-points, and long waves in every direction from the elastic constants under that stress. It misses instabilities at other wavevectors, and any that has healed by that strain. Wavevectors are in the conventional cell's reciprocal vectors. Gaps are those on the k-mesh. There is no spin–orbit coupling, zero-point motion or temperature.", "known_errors": "On the cases calculated so far, the main method missed its check against published measurements, most of them taken from abstracts or at second hand: a crystal's lowest limit in shear differed from the stress at an indenter's first pop-in by 38% (1.9 GPa) at the median of 22 crystals, and was the higher in 12, and the order was right in 83% of the pairs whose measurements differ by over 30%. In a sample of cases, a finer k-mesh with less smearing moved most peaks by under 1%, but several metals' by up to 7%. Where a curve pauses, the mesh can also decide whether that pause counts as the first peak, and so change the value severalfold. Single points in a second code, our DFT code, on the same structures gave most peak stresses within 2%, and all over 1 GPa within 6%. ", "peak_stress_GPa": {"r2SCAN+rVV10": 0.68}, "strain_at_the_peak_percent": {"r2SCAN+rVV10": 7.0, "rev-vdW-DF2": 7.0, "optB88-vdW": 6.5}, "how_the_path_ends": {"r2SCAN+rVV10, rev-vdW-DF2 and optB88-vdW": "The stress passes through a smooth peak."}, "earlier_instability": "In r²SCAN+rVV10 no tested phonon or long wave is clearly unstable at a strain of 6.1%, where the stress is 98% of its highest.", "peak_stress_over_modulus_under_this_load_r2SCAN+rVV10": 0.041, "unstrained_crystal": {"space_group": "P6_3/mmc (194)", "conventional_cell_to_which_the_indices_refer": {"r2SCAN+rVV10": {"a_ang": 3.17, "c_ang": 12.481, "gamma": 120.0}, "rev-vdW-DF2": {"a_ang": 3.171, "c_ang": 12.43, "gamma": 120.0}, "optB88-vdW": {"a_ang": 3.194, "c_ang": 12.537, "gamma": 120.0}}, "modulus_under_this_load_from_the_elastic_constants_r2SCAN+rVV10_GPa": 16.7, "the_same_from_a_parabola_through_the_path's_first_three_points_r2SCAN+rVV10_GPa": 18.7, "structure_r2SCAN+rVV10": {"cell_ang": [[3.17, 0.0, 0.0], [-1.585, 2.746, 0.0], [0.0, 0.0, 12.481]], "atoms_ang": ["W 0.000 1.830 3.120", "W 1.585 0.915 9.361", "S 0.000 1.830 7.799", "S 1.585 0.915 1.559", "S 1.585 0.915 4.682", "S 0.000 1.830 10.923"]}}, "path_r2SCAN+rVV10": {"columns": ["strain_percent", "stress_GPa", "energy_meV_per_atom", "volume_change_percent", "strain_along_z_percent", "the_W–S_bond_that_stretches_most_ang", "space_between_layers_ang", "gap_eV"], "rows": ["0.0 | 0.0 | 0.0 | 0.0 | 0.0 | 2.406 | 3.117 | 1.15", "1.4 | 0.24 | 0.2 | 0.0 | 0.0 | 2.407 | 3.12 | 1.15", "3.5 | 0.5 | 1.0 | 0.3 | 0.3 | 2.407 | 3.135 | 1.16", "5.2 | 0.64 | 2.2 | 0.6 | 0.6 | 2.408 | 3.154 | 1.18", "6.1 | 0.67 | 2.8 | 0.8 | 0.8 | 2.408 | 3.166 | 1.19", "7.0 | 0.68 | 3.5 | 1.0 | 1.0 | 2.408 | 3.181 | 1.2", "7.9 | 0.67 | 4.2 | 1.2 | 1.2 | 2.408 | 3.19 | 1.21", "8.8 | 0.64 | 4.8 | 1.4 | 1.3 | 2.408 | 3.202 | 1.22", "10.5 | 0.54 | 6.0 | 1.7 | 1.7 | 2.407 | 3.221 | 1.24"]}, "tests_of_stability_r2SCAN+rVV10": {"columns": ["strain_percent", "lowest_phonon", "stiffness_of_the_softest_long_wave_GPa"], "rows": ["6.1 | 0.48 THz at Γ | 2.6"]}, "path_rev-vdW-DF2_strain_percent_and_stress_GPa": "0.0 0.0; 1.4 0.23; 3.5 0.51; 5.2 0.64; 6.1 0.68; 7.0 0.69; 7.9 0.67; 8.8 0.65; 10.5 0.55", "path_optB88-vdW_strain_percent_and_stress_GPa": "0.0 0.0; 1.4 0.19; 3.5 0.43; 5.2 0.53; 6.1 0.56; 6.5 0.56; 7.0 0.56; 7.9 0.55; 8.8 0.52; 10.5 0.43", "at_the_highest_stress_r2SCAN+rVV10": {"space_group": "C2/c (15)", "stresses_xx_yy_zz_yz_xz_xy_GPa_tension_positive": [0.01, 0.01, 0.02, 0.0, 0.68, 0.0], "bonds_in_the_cell_with_their_lengths_unstrained_and_here_ang": ["8 W–S: 2.41 to 2.41", "4 W–S: 2.41 to 2.40"], "structure": {"cell_ang": [[3.169, 0.0, 0.0], [-1.585, 2.747, 0.0], [0.874, 0.0, 12.608]], "atoms_ang": ["W 0.218 1.763 3.152", "W 2.240 0.984 9.456", "S 0.653 1.900 7.894", "S 1.800 0.847 1.590", "S 1.806 0.847 4.714", "S 0.658 1.900 11.017"]}}, "run_times": ["r²SCAN+rVV10 relaxation of the crystal, in VASP (6 atoms): 922 s on 16 vCPUs (AMD EPYC).", "r²SCAN+rVV10 relaxations along the path, in VASP, 3 runs (6 atoms): 572 to 1,513 s each on 16 vCPUs (AMD EPYC).", "r²SCAN+rVV10 phonons and stiffness of the unstrained crystal, in VASP (24 atoms): 1,774 s on 32 vCPUs (Intel Xeon).", "r²SCAN+rVV10 phonons and stiffness of the strained crystal, in VASP (24 atoms): 2,412 s on 32 vCPUs (AMD EPYC).", "rev-vdW-DF2 relaxation of the crystal, in VASP (6 atoms): 367 s on 16 vCPUs (AMD EPYC).", "rev-vdW-DF2 relaxations along the path, in VASP, 2 runs (6 atoms): 769 to 1,251 s each on 16 vCPUs (AMD EPYC).", "optB88-vdW relaxation of the crystal, in VASP (6 atoms): 239 s on 16 vCPUs (AMD EPYC).", "optB88-vdW relaxations along the path, in VASP, 2 runs (6 atoms): 1,200 to 1,226 s each on 16 vCPUs (AMD EPYC)."]}